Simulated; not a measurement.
{"formula": "FrReF6", "space_group": "R-3m", "property": "Bader charges", "method": {"name": "r²SCAN, with Bader's analysis of the density", "program": "our DFT code", "known_error": "In our tests on over 100 crystals, our DFT code's and VASP's mean charges of an element differed by 0.01 e in the median, and by about 0.3 e at most, in perchlorates, where our DFT code's match a calculation with all the electrons."}, "notes": ["A Bader charge is not an oxidation state: in a salt it's usually smaller, and in an alloy it also counts how the atoms share the space.", "Our own script averages the atoms' charges, and gives any maximum of the density on a bond between two like atoms of a non-metal or metalloid to those atoms.", "The values leave out spin–orbit coupling.", "The remaining notes are on the crystal's structure and ground state.", "Nearly all the compounds of Fr from which the hull is built are copies of like elements' compounds, so a missing competing phase is likelier than usual.", "The magnetic orders were compared without spin–orbit coupling, which is strong on Re, and can change which is lowest.", "r²SCAN can choose the wrong magnetic order, or give one to a crystal that really has none."], "caution": "The crystal's structure or ground state is in some doubt; see the notes after the results.", "values": {"mean_charges_e": {"Fr": 0.98, "Re": 2.93, "F": -0.65}, "mean_basin_volumes_Å3": {"Fr": 40.5, "Re": 10.2, "F": 17.3}}, "structure": {"cell": {"a": 8.148, "c": 8.246}, "sites": [["Fr", "3a", 0, 0, 0], ["Re", "3b", 0, 0, 0.5], ["F", "18h", 0.108, 0.892, 0.6362]], "relaxed_in": "r²SCAN", "starting_structure": "a guess, made by putting other elements into another crystal's structure, with its cell estimated from like compounds, by learned potentials and a fit to DFT's volumes"}, "ground_state": {"method": "r²SCAN", "program": "our DFT code", "energy_above_hull_meV_per_atom": 0, "magnetic_order": "ferromagnetic", "kind_of_order_is_decided_in_this_method": false}, "notes_on_the_results": {"notes": ["The basins leave out 2% of the cell, where the density is under 0.001 electrons per bohr³.", "The remaining notes are on the crystal's structure and ground state.", "The magnetic order is undecided, since the lowest states are too close to rank with confidence.", "The gap depends on the order: in r²SCAN and on the same k-points, another state, with opposed spins and no net moment, has a gap that is 0.09 eV wider.", "A distortion to a lower symmetry strains the crystal by up to 2.0% and shifts atoms by up to 0.02 Å, which is averaged out in the structure that is given.", "Without a U, the gap in r²SCAN of a compound with moments on an open d shell can be several times too narrow."]}, "run_times": {"this_property": ["Our DFT code, r²SCAN single point with Bader charges (8 atoms, 240 k-points, spin-polarised): 23 s on 16 vCPUs (Intel Xeon)."]}}